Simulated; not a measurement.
{"series": "Competing phases: perovskite SrZrO₃ with n times 1 Ca for Sr, with its cations in a quasi-random order, stress-free", "what_changes": "the share", "about": "These values are gathered from the members' own records, and the series may have further members that aren't given here. A pair of members is compared in the methods that have both. The methods disagree on it if two put it in opposite orders, each by more than any stated margin, and it's otherwise too close to tell if one is within that margin. Signs are counted likewise. A percentage is null where the mean size is within the margin. Agreement between methods doesn't show that they're right.", "quantities": [{"quantity": "its energy over the compounds into which it could split, in meV per formula unit", "methods_and_checks": ["DFT in VASP at 0 K, in small ordered cells, from structures that the learned potential PET-MAD proposed. Each functional has its own relaxations, but for HSE06, which is on the r²SCAN+rVV10 structures. For such cells it has no check against measurements. A doped cell is one arrangement in one shape of cell, either of which can decide the sign of a change."], "members": [{"member": "n = 2 in 8 formula units, Sr₆Ca₂Zr₈O₂₄", "note": "As the cell repeats, its added Ca atoms form endless rows of sites under 4 Å apart.", "r²SCAN+rVV10": 38.2, "PBEsol": 32.8, "LDA": 35.0, "HSE06": 34.9}, {"member": "n = 4 in 8 formula units, Sr₄Ca₄Zr₈O₂₄", "note": "As the cell repeats, its added Ca atoms form an endless network of sites under 4 Å apart. ", "r²SCAN+rVV10": 55.7, "PBEsol": 48.3, "LDA": 51.9, "HSE06": 51.0}, {"member": "n = 6 in 8 formula units, Sr₂Ca₆Zr₈O₂₄", "note": "As the cell repeats, its remaining Sr atoms form endless rows of sites under 4 Å apart.", "r²SCAN+rVV10": 38.1, "PBEsol": 32.7, "LDA": 35.0, "HSE06": 34.7}], "agreement": {"margin": 1.5, "all methods": {"on_each_member's_sign": {"agree": 3, "disagree": 0}, "on_each_pair's_order": {"agree": 2, "disagree": 0, "too_close_to_tell": 1}}, "PBEsol against r²SCAN+rVV10": {"on_each_member's_sign": {"agree": 3, "disagree": 0}, "on_each_pair's_order": {"agree": 2, "disagree": 0, "too_close_to_tell": 1}, "mean_difference": -6.07, "mean_absolute_difference_as_percent_of_the_mean_size": 13.8, "mean_absolute_difference_in_changes_between_members_as_percent_of_their_mean_size": 11.4}, "LDA against r²SCAN+rVV10": {"on_each_member's_sign": {"agree": 3, "disagree": 0}, "on_each_pair's_order": {"agree": 2, "disagree": 0, "too_close_to_tell": 1}, "mean_difference": -3.37, "mean_absolute_difference_as_percent_of_the_mean_size": 7.7, "mean_absolute_difference_in_changes_between_members_as_percent_of_their_mean_size": 4.0}, "HSE06 against r²SCAN+rVV10": {"on_each_member's_sign": {"agree": 3, "disagree": 0}, "on_each_pair's_order": {"agree": 2, "disagree": 0, "too_close_to_tell": 1}, "mean_difference": -3.8, "mean_absolute_difference_as_percent_of_the_mean_size": 8.6, "mean_absolute_difference_in_changes_between_members_as_percent_of_their_mean_size": 8.0}}}]}